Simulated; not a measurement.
{"series": "Adsorption of the compounds SiX4 on bare α-quartz SiO₂(0001), closed by siloxane bridges, beyond DFT", "what_changes": "the ligands", "about": "These values are gathered from the members' own records, and the series may have further members that aren't given here. A pair of members is compared in the methods that have both. The methods disagree on it if two put it in opposite orders, each by more than any stated margin, and it's otherwise too close to tell if one is within that margin. Signs are counted likewise. A percentage is null where the mean size is within the margin. Agreement between methods doesn't show that they're right.", "quantities": [{"quantity": "adsorption energy, in eV", "methods_and_checks": ["Plane-wave PAW DFT, with one adsorbate in a periodic slab's cell. A learned potential proposed the poses, r²SCAN+rVV10 relaxed the best, and the other functionals took its lowest structure, which they relaxed again on metals and left as it was elsewhere, so another form may be lower in them. Each value is for the lowest structure found in which the adsorbate stays whole, counted from the clean slab and the free adsorbate, and is negative for binding. A member that reacted in every start, or in effect in its lowest structure, is missing. Reactions weren't searched for and no barrier was calculated, so a member with no remark on a lower product may be only metastable too. Members can also differ in their cell, as each one's coverage shows, and unlike surfaces in their slab's thickness and in how fully they're ended. The methods beyond DFT are single points on r²SCAN+rVV10's structures. The RPA takes the whole slab and PBEsol's orbitals, and rSE adds renormalised single excitations. A CCSD(T)-corrected value is RPA+rSE's on the slab, or failing that r²SCAN+rVV10's, plus CCSD(T)'s difference from it on a capped cluster."], "members": [{"member": "SiH4", "note": "0.7 per nm²; no bond to the surface; in r²SCAN+rVV10 its class is unchecked against measurements; in CCSD(T) its class is unchecked against measurements", "CCSD(T)-corrected": -0.15, "RPA+rSE": -0.16, "RPA": -0.12, "r²SCAN+rVV10": -0.17, "rev-vdW-DF2": -0.17, "RPBE-D3": -0.19, "HSE06-D3": -0.24, "ωB97M-V": -0.2}, {"member": "SiCl4", "note": "0.7 per nm²; no bond to the surface; in r²SCAN+rVV10 its class is unchecked against measurements; in CCSD(T) its class is unchecked against measurements", "CCSD(T)-corrected": -0.3, "RPA+rSE": -0.31, "RPA": -0.25, "r²SCAN+rVV10": -0.34, "rev-vdW-DF2": -0.3, "RPBE-D3": -0.36, "HSE06-D3": -0.46, "ωB97M-V": -0.38}], "agreement": {"margin": 0.05, "all methods": {"on_each_member's_sign": {"agree": 2, "disagree": 0}, "on_each_pair's_order": {"agree": 1, "disagree": 0}}, "RPA+rSE against CCSD(T)-corrected": {"on_each_member's_sign": {"agree": 2, "disagree": 0}, "on_each_pair's_order": {"agree": 1, "disagree": 0}, "mean_difference": -0.01, "mean_absolute_difference_as_percent_of_the_mean_size": 4.4, "mean_absolute_difference_in_changes_between_members_as_percent_of_their_mean_size": 0.0}, "RPA against CCSD(T)-corrected": {"on_each_member's_sign": {"agree": 2, "disagree": 0}, "on_each_pair's_order": {"agree": 1, "disagree": 0}, "mean_difference": 0.04, "mean_absolute_difference_as_percent_of_the_mean_size": 17.8, "mean_absolute_difference_in_changes_between_members_as_percent_of_their_mean_size": 13.3}, "r²SCAN+rVV10 against CCSD(T)-corrected": {"on_each_member's_sign": {"agree": 2, "disagree": 0}, "on_each_pair's_order": {"agree": 1, "disagree": 0}, "mean_difference": -0.03, "mean_absolute_difference_as_percent_of_the_mean_size": 13.3, "mean_absolute_difference_in_changes_between_members_as_percent_of_their_mean_size": 13.3}, "rev-vdW-DF2 against CCSD(T)-corrected": {"on_each_member's_sign": {"agree": 2, "disagree": 0}, "on_each_pair's_order": {"agree": 1, "disagree": 0}, "mean_difference": -0.01, "mean_absolute_difference_as_percent_of_the_mean_size": 4.4, "mean_absolute_difference_in_changes_between_members_as_percent_of_their_mean_size": 13.3}, "RPBE-D3 against CCSD(T)-corrected": {"on_each_member's_sign": {"agree": 2, "disagree": 0}, "on_each_pair's_order": {"agree": 1, "disagree": 0}, "mean_difference": -0.05, "mean_absolute_difference_as_percent_of_the_mean_size": 22.2, "mean_absolute_difference_in_changes_between_members_as_percent_of_their_mean_size": 13.3}, "HSE06-D3 against CCSD(T)-corrected": {"on_each_member's_sign": {"agree": 2, "disagree": 0}, "on_each_pair's_order": {"agree": 1, "disagree": 0}, "mean_difference": -0.125, "mean_absolute_difference_as_percent_of_the_mean_size": 55.6, "mean_absolute_difference_in_changes_between_members_as_percent_of_their_mean_size": 46.7}, "ωB97M-V against CCSD(T)-corrected": {"on_each_member's_sign": {"agree": 2, "disagree": 0}, "on_each_pair's_order": {"agree": 1, "disagree": 0}, "mean_difference": -0.065, "mean_absolute_difference_as_percent_of_the_mean_size": 28.9, "mean_absolute_difference_in_changes_between_members_as_percent_of_their_mean_size": 20.0}}}]}